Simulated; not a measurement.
{"material": "amorphous As₁₉Ge₆Se₇₅", "family": "chalcogenide glasses", "design": {"Ge": 6, "As": 19, "Sb": 0, "Si": 0, "Ga": 0, "chalcogens": {"Se": 100}}, "nominal_atomic_percent": {"As": 19, "Ge": 6, "Se": 75.0}, "method": "One small cell of this glass, which a learned potential quenched from the melt. r²SCAN-D3 in the DFT code relaxed the atoms without spin, in a cell whose volume the potential had set, and HSE06 was run on the result. A gap lies between a cell's highest filled and lowest empty levels at Γ. The gap without tail states leaves about four orbitals per hundred atoms out of each band. The formation energy is from the elements' crystals, with no correction. The quench is many orders of magnitude faster than any real melt's, and the glass has no hydrogen or pores, so a deposited film may be denser or lighter. This composition may crystallise or unmix when it is really melted. In tests r²SCAN-D3 lowered the potential's resting cells by 20 to 75 meV/atom, so the potential's structures are approximate.", "check_against_measurements": "None of these values has been checked against measurements.", "atoms_in_the_cell": {"As": 16, "Ge": 5, "Se": 62}, "shows_crystalline_order": false, "formation_energy_ev_per_atom": -0.02, "r2scan_gap_ev": 1.173, "r2scan_gap_without_tail_states_ev": 1.625, "hse06_gap_ev": 1.696, "hse06_gap_without_tail_states_ev": 2.173, "relaxation": {"converged": true, "steps": 27, "energy_change_ev": -3.429, "largest_force_left_ev_per_angstrom": 0.05}, "structure_from_the_learned_potential": {"cubic_cell_side_angstrom": 13.742, "positions_angstrom": {"As": [[0.725, 6.589, 3.833], [12.741, 7.406, 0.626], [0.066, 3.951, 0.728], [9.178, 3.616, 5.092], [3.859, 2.803, 1.298], [0.797, 11.735, 8.273], [5.366, 7.166, 10.306], [7.347, 1.708, 0.867], [6.276, 5.13, 4.112], [12.488, 2.568, 3.471], [0.374, 11.039, 1.354], [11.513, 10.882, 10.008], [13.088, 6.6, 11.061], [9.061, 11.869, 6.803], [4.187, 4.079, 6.813], [7.762, 12.973, 3.291]], "Ge": [[0.799, 9.982, 11.505], [8.726, 3.303, 8.89], [2.866, 12.941, 10.852], [12.253, 3.534, 9.182], [0.727, 4.839, 6.495]], "Se": [[7.238, 6.822, 0.796], [9.463, 2.87, 1.116], [5.145, 3.275, 8.899], [3.501, 2.205, 12.69], [4.468, 0.738, 2.387], [6.062, 3.726, 0.921], [2.926, 6.543, 12.778], [9.644, 12.258, 10.709], [8.385, 0.009, 5.478], [0.151, 8.477, 9.766], [7.881, 8.067, 2.628], [10.523, 1.91, 9.496], [0.123, 1.727, 1.676], [6.781, 11.315, 7.365], [3.993, 11.21, 0.741], [12.2, 3.542, 12.696], [3.012, 10.572, 10.938], [12.178, 12.241, 8.128], [2.457, 5.227, 8.074], [0.986, 9.017, 0.042], [9.246, 8.448, 7.101], [13.162, 2.933, 7.059], [2.483, 11.296, 2.524], [3.981, 7.556, 2.597], [3.581, 11.831, 6.156], [11.411, 7.723, 12.398], [13.242, 6.787, 5.921], [7.921, 8.223, 12.744], [6.913, 2.88, 4.748], [1.734, 4.444, 4.376], [8.606, 5.8, 4.011], [6.206, 13.176, 12.212], [10.064, 12.683, 0.607], [1.274, 12.169, 5.948], [5.634, 5.955, 6.314], [9.312, 4.842, 7.178], [6.038, 10.363, 1.665], [2.848, 5.893, 1.322], [5.097, 13.423, 10.175], [13.023, 11.765, 11.691], [7.988, 4.49, 10.846], [11.593, 5.821, 9.32], [2.658, 7.939, 4.481], [13.187, 9.867, 3.232], [7.262, 9.145, 8.183], [6.922, 1.932, 8.147], [1.501, 0.129, 9.153], [5.89, 8.972, 11.888], [7.469, 1.424, 12.199], [4.83, 5.436, 11.904], [7.628, 6.514, 9.699], [4.51, 0.268, 6.057], [10.348, 1.51, 2.815], [9.324, 11.121, 12.753], [0.022, 3.081, 10.99], [9.631, 11.566, 2.678], [12.185, 4.707, 2.375], [6.125, 11.255, 3.825], [3.259, 1.277, 4.352], [9.448, 9.989, 5.301], [2.287, 0.218, 12.949], [11.438, 8.805, 2.071]]}}, "structure_relaxed_by_dft": {"cubic_cell_side_angstrom": 13.742, "positions_angstrom": {"As": [[0.687, 6.835, 3.884], [13.203, 7.411, 0.871], [13.682, 3.598, 0.353], [9.262, 3.483, 5.511], [3.589, 2.591, 1.838], [0.734, 11.226, 8.466], [5.247, 7.452, 10.371], [7.009, 1.693, 0.792], [7.445, 5.684, 3.434], [11.981, 3.077, 3.238], [0.572, 11.142, 1.497], [11.472, 10.399, 10.416], [13.249, 6.245, 11.328], [8.747, 12.244, 7.016], [5.155, 4.229, 5.658], [7.417, 12.467, 3.14]], "Ge": [[1.044, 9.777, 11.875], [8.616, 3.486, 9.002], [2.477, 13.052, 11.0], [12.331, 3.702, 9.073], [1.074, 5.097, 6.549]], "Se": [[8.215, 6.587, 0.398], [9.002, 3.051, 0.926], [5.209, 3.463, 7.969], [3.481, 1.727, 13.336], [4.562, 0.928, 3.274], [5.524, 3.619, 0.823], [2.877, 6.44, 12.528], [10.005, 12.297, 10.748], [7.816, 13.548, 5.232], [0.769, 8.065, 10.269], [8.0, 7.856, 2.423], [10.544, 2.16, 9.446], [13.548, 1.761, 1.921], [6.926, 11.217, 8.279], [4.16, 11.816, 1.04], [12.279, 2.837, 12.327], [3.079, 10.741, 11.14], [12.082, 11.157, 8.201], [2.92, 5.389, 7.838], [1.485, 9.073, 0.446], [9.06, 8.678, 7.175], [13.191, 3.342, 6.922], [2.505, 11.866, 2.702], [4.136, 6.514, 2.667], [3.462, 11.79, 6.467], [11.785, 7.596, 12.708], [13.656, 7.17, 6.126], [8.211, 8.272, 12.572], [6.992, 2.98, 4.687], [1.386, 4.563, 4.213], [9.752, 5.447, 4.166], [6.225, 13.242, 11.519], [9.869, 12.995, 0.659], [1.173, 11.629, 6.127], [6.241, 6.435, 5.387], [9.107, 5.049, 7.317], [5.491, 9.979, 1.68], [2.738, 5.604, 0.978], [4.428, 0.364, 10.185], [13.031, 11.348, 12.001], [7.912, 4.829, 10.86], [11.748, 5.99, 9.472], [2.828, 8.078, 3.776], [13.268, 9.993, 3.363], [6.749, 9.09, 7.284], [7.063, 1.915, 8.201], [0.9, 13.475, 9.287], [6.027, 8.985, 12.135], [7.434, 1.379, 12.166], [4.812, 5.426, 11.587], [7.328, 6.701, 9.479], [3.834, 0.401, 6.825], [9.868, 1.85, 2.779], [8.898, 11.618, 12.667], [0.198, 2.93, 10.644], [9.578, 11.56, 2.461], [11.837, 4.731, 1.506], [6.202, 10.55, 3.858], [2.892, 1.333, 4.968], [9.494, 10.386, 5.666], [1.6, 0.227, 13.024], [11.695, 8.926, 2.008]]}}, "run_times": ["a learned potential's quench at 0.5 K/ps in LAMMPS, 4 melts to a run, 4 runs (400 atoms): 6,882 to 7,245 s each on 4 vCPUs (AMD EPYC).", "a learned potential's quench of 6 small cells in LAMMPS (83 atoms): 278 s on 4 vCPUs (AMD EPYC).", "r²SCAN-D3 relaxation, 6 runs (78 to 83 atoms): 254 to 652 s each on 16 vCPUs (AMD EPYC, Intel Xeon).", "r²SCAN-D3 single point, 6 runs (78 to 83 atoms): 10 to 30 s each on 16 vCPUs (AMD EPYC, Intel Xeon).", "HSE06 single point, 6 runs (78 to 83 atoms): 36 to 70 s each on 16 vCPUs (AMD EPYC, Intel Xeon)."]}